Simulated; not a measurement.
{"series": "Local modes of La_Hf–N_O(0) across hosts", "what_changes": "the host", "about": "These values are gathered from the members' own records, and the series may have further members that aren't given here. A pair of members is compared in the methods that have both. The methods disagree on it if two put it in opposite orders, each by more than any stated margin, and it's otherwise too close to tell if one is within that margin. Signs are counted likewise. A percentage is null where the mean size is within the margin. Agreement between methods doesn't show that they're right.", "quantities": [{"quantity": "the harmonic wavenumber of the highest local vibrational mode of the defect's light atoms and their neighbours, in cm⁻¹", "methods_and_checks": ["Plane-wave PAW DFT in VASP, by finite displacements, in cells of 64 to 224 sites. Each method relaxes the defect itself, on one fixed lattice. A mode counts as local only outside the host's phonon bands, so a defect with none may still vibrate faster than one whose mode lies in a gap between them. Another method's value is for the mode that is highest in r²SCAN, though it may not be that method's own highest. It's r²SCAN's value times their ratio, which may be from a smaller cell or fewer k-points. A small v is a vacancy. For modes of heavier atoms, r²SCAN passed a check against 45 measured lines in semiconductors, with none in an oxide. It found no mode for one. Its harmonic values of the rest were 2.0% off on average and 9% at worst, and its changes between defects in one host were 8% off, with the right sign in 269 of the 270 that were over 3%. HSE06 was about 2% off, and PBEsol and RPBE 3 to 4% too low."], "members": [{"member": "Hf₀.₅Zr₀.₅O₂ in hafnia's polar orthorhombic form, with Hf and Zr in alternate (001) planes", "note": "In r²SCAN it lies 4% above the host's phonon bands, but so near them that the longest longitudinal optical waves, which the cell lacks, may reach it. The light atom with the largest share is N (49%), which is nearest to O at 1.52 Å and Zr at 2.13 Å.", "r²SCAN": 813.0, "HSE06": 877.0, "PBEsol": 824.0, "RPBE": 793.0}, {"member": "hafnon, HfSiO₄", "note": "In r²SCAN it lies in the gap between the host's phonon bands, from 681 to 877 cm⁻¹. The light atom with the largest share is N (75%), which is nearest to Si at 1.76 Å and Hf at 2.22 Å.", "r²SCAN": 831.0, "HSE06": 814.0, "PBEsol": 847.0, "RPBE": 860.0}, {"member": "polar orthorhombic HfO₂", "note": "In r²SCAN it lies 2% above the host's phonon bands, but so near them that the longest longitudinal optical waves, which the cell lacks, may reach it. The light atom with the largest share is N (42%), which is nearest to O at 1.53 Å and Hf at 2.11 Å. Its form may be metastable in r²SCAN.", "r²SCAN": 803.0, "PBEsol": 810.0, "RPBE": 783.0}], "agreement": {"margin": 10.0, "all methods": {"on_each_member's_sign": {"agree": 3, "disagree": 0}, "on_each_pair's_order": {"agree": 1, "disagree": 1, "too_close_to_tell": 1}}, "PBEsol against r²SCAN": {"on_each_member's_sign": {"agree": 3, "disagree": 0}, "on_each_pair's_order": {"agree": 2, "disagree": 0, "too_close_to_tell": 1}, "mean_difference": 11.3, "mean_absolute_difference_as_percent_of_the_mean_size": 1.4, "mean_absolute_difference_in_changes_between_members_as_percent_of_their_mean_size": 32.1}, "RPBE against r²SCAN": {"on_each_member's_sign": {"agree": 3, "disagree": 0}, "on_each_pair's_order": {"agree": 2, "disagree": 0, "too_close_to_tell": 1}, "mean_difference": -3.67, "mean_absolute_difference_as_percent_of_the_mean_size": 2.8, "mean_absolute_difference_in_changes_between_members_as_percent_of_their_mean_size": 175.0}, "HSE06 against r²SCAN": {"on_each_member's_sign": {"agree": 2, "disagree": 0}, "on_each_pair's_order": {"agree": 0, "disagree": 1}, "mean_difference": 23.5, "mean_absolute_difference_as_percent_of_the_mean_size": 4.9, "mean_absolute_difference_in_changes_between_members_as_percent_of_their_mean_size": 450.0}}}]}